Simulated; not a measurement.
{"series": "Ordered monolayers: R = 12,12,12-trifluorododecyl; bare Au(111); 4.58 molecules per nm²", "what_changes": "the head", "about": "These values are gathered from the members' own records, and the series may have further members that aren't given here. A pair of members is compared in the methods that have both. The methods disagree on it if two put it in opposite orders, each by more than any stated margin, and it's otherwise too close to tell if one is within that margin. Signs are counted likewise. A percentage is null where the mean size is within the margin. Agreement between methods doesn't show that they're right.", "quantities": [{"quantity": "the energy of the equation, per molecule, in eV", "methods_and_checks": ["Plane-wave PAW DFT in VASP 6.6.1, at 0 K with no vibrations. rev-vdW-DF2 relaxed the structures, and r²SCAN+rVV10, optB88-vdW and BEEF-vdW are single points on those. These calculations missed our marks against measured monolayers, as their changes of work function are off by 69 to 87%, mostly too negative, and their energies are unchecked. A second, harder search of 55 random layers found a packing over 0.1 eV lower for 3 of them, by up to 0.3 eV (16%). It moved their changes of work function, which depend strongly on the packing, by about 0.14 eV (12%) on average, and by up to 1.6 eV."], "members": [{"member": "R–COOH → RCOO* + ½ H₂", "rev-vdW-DF2": -0.72, "r²SCAN+rVV10": -0.84, "optB88-vdW": -1.25, "BEEF-vdW": -0.32}, {"member": "R–PO(OH)₂ → RPO₃H* + ½ H₂", "rev-vdW-DF2": -1.42, "r²SCAN+rVV10": -1.64, "optB88-vdW": -2.0, "BEEF-vdW": -0.76}], "agreement": {"margin": 0.1, "all methods": {"on_each_member's_sign": {"agree": 2, "disagree": 0}, "on_each_pair's_order": {"agree": 1, "disagree": 0}}, "r²SCAN+rVV10 against rev-vdW-DF2": {"on_each_member's_sign": {"agree": 2, "disagree": 0}, "on_each_pair's_order": {"agree": 1, "disagree": 0}, "mean_difference": -0.17, "mean_absolute_difference_as_percent_of_the_mean_size": 15.9, "mean_absolute_difference_in_changes_between_members_as_percent_of_their_mean_size": 14.3}, "optB88-vdW against rev-vdW-DF2": {"on_each_member's_sign": {"agree": 2, "disagree": 0}, "on_each_pair's_order": {"agree": 1, "disagree": 0}, "mean_difference": -0.555, "mean_absolute_difference_as_percent_of_the_mean_size": 51.9, "mean_absolute_difference_in_changes_between_members_as_percent_of_their_mean_size": 7.1}, "BEEF-vdW against rev-vdW-DF2": {"on_each_member's_sign": {"agree": 2, "disagree": 0}, "on_each_pair's_order": {"agree": 1, "disagree": 0}, "mean_difference": 0.53, "mean_absolute_difference_as_percent_of_the_mean_size": 49.5, "mean_absolute_difference_in_changes_between_members_as_percent_of_their_mean_size": 37.1}}}, {"quantity": "the change of work function, in eV", "methods_and_checks": ["Plane-wave PAW DFT in VASP 6.6.1, at 0 K with no vibrations. rev-vdW-DF2 relaxed the structures, and r²SCAN+rVV10, optB88-vdW and BEEF-vdW are single points on those. These calculations missed our marks against measured monolayers, as their changes of work function are off by 69 to 87%, mostly too negative, and their energies are unchecked. A second, harder search of 55 random layers found a packing over 0.1 eV lower for 3 of them, by up to 0.3 eV (16%). It moved their changes of work function, which depend strongly on the packing, by about 0.14 eV (12%) on average, and by up to 1.6 eV."], "members": [{"member": "R–COOH → RCOO* + ½ H₂", "rev-vdW-DF2": 0.61, "r²SCAN+rVV10": 0.77, "optB88-vdW": 0.68, "BEEF-vdW": 0.9}, {"member": "R–PO(OH)₂ → RPO₃H* + ½ H₂", "rev-vdW-DF2": 0.3, "r²SCAN+rVV10": 0.48, "optB88-vdW": 0.36, "BEEF-vdW": 0.58}], "agreement": {"margin": 0.3, "all methods": {"on_each_member's_sign": {"agree": 1, "disagree": 0, "too_close_to_tell": 1}, "on_each_pair's_order": {"agree": 0, "disagree": 0, "too_close_to_tell": 1}}, "r²SCAN+rVV10 against rev-vdW-DF2": {"on_each_member's_sign": {"agree": 1, "disagree": 0, "too_close_to_tell": 1}, "on_each_pair's_order": {"agree": 0, "disagree": 0, "too_close_to_tell": 1}, "mean_difference": 0.17, "mean_absolute_difference_as_percent_of_the_mean_size": 37.4, "mean_absolute_difference_in_changes_between_members_as_percent_of_their_mean_size": 6.5}, "optB88-vdW against rev-vdW-DF2": {"on_each_member's_sign": {"agree": 1, "disagree": 0, "too_close_to_tell": 1}, "on_each_pair's_order": {"agree": 1, "disagree": 0}, "mean_difference": 0.065, "mean_absolute_difference_as_percent_of_the_mean_size": 14.3, "mean_absolute_difference_in_changes_between_members_as_percent_of_their_mean_size": 3.2}, "BEEF-vdW against rev-vdW-DF2": {"on_each_member's_sign": {"agree": 1, "disagree": 0, "too_close_to_tell": 1}, "on_each_pair's_order": {"agree": 1, "disagree": 0}, "mean_difference": 0.285, "mean_absolute_difference_as_percent_of_the_mean_size": 62.6, "mean_absolute_difference_in_changes_between_members_as_percent_of_their_mean_size": 3.2}}}]}